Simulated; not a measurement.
{"reaction": "RuCp2 + SiH4 → Ru(SiH3)Cp + CpH", "what": "Silylation in the gas: the SiH3 of SiH4 takes the place of Cp on Ru, and that leaves with its H.", "abbreviations": {"CpH": "cyclopentadiene, C5H6", "Cp": "cyclopentadienyl, C5H5"}, "about": "One reaction of two uncharged molecules in the gas. The first is a precursor for atomic layer or chemical vapour deposition, a fragment of one or the product of its earlier exchanges, and the other a co-reactant, etchant, by-product or radical that it may meet. Such reactions run where doses overlap, and are only analogues of those on a surface. The reaction was listed by rule, so the same pair may react faster in another way, and its molecules may never have been made. Each is taken as a monomer, though some, such as BH3 and many of Al's, dimerise. Formulas show which atoms are joined, and no multiple bonds.", "method": {"program": "PySCF 2.15.1, in Gaussian basis sets with density fitting. Elements beyond Kr have scalar-relativistic core potentials, and lighter ones no relativity.", "search": "The learned potential OrbMol-v2 searched each molecule's shapes, conformers and spins. It sought the path from random guesses with the bonds half made, and by drawing the free molecules together, and followed each saddle down on both sides. Isomers of one complex are taken to interconvert freely.", "structures": "The lowest few forms of each molecule and the lowest path's saddles were relaxed in ωB97X-D3(BJ), in def2-TZVP with def2-SVP on C and H. So were that path's intermediates, and the reactants' complex and the deepest one where the potential binds them by over 34 kJ/mol, in one whole spin. That functional also gave the harmonic vibrations (by finite differences), the dipoles, the Mayer bond orders and the Hirshfeld charges, whose free atoms are spherical, spin-restricted Hartree–Fock ones.", "energies": "Single points on those structures in def2-TZVPD, with no counterpoise correction. ωB97M-V is the main method, and each molecule has the spin that is lowest in it. Open shells are unrestricted, and so is a singlet saddle, pair's complex or molecule with a partly filled d shell, where ωB97X-D3(BJ) finds that lower. Those states were tested for stability only in that functional, from which the others start. The d⁰ molecules of Cr, Ru and Os were tested too, unless a doubt says otherwise, but are taken as open shells only where all four functionals prefer that by 8 kJ/mol or more, since exact exchange favours it. Other singlet molecules are restricted and untested. r²SCAN has no exact exchange, and usually puts barriers too low. Spin–orbit coupling is left out, but for the levels of free O, OH and halogen atoms, which are from separate first-order PBE0 runs in our DFT code.", "thermal_terms": "Ideal gases at 1 bar, of rigid rotors with unscaled harmonic vibrations, each in one conformer. The entropy of modes under about 100 cm⁻¹ is damped by Grimme's formula. All the methods share these terms.", "rates": "Transition-state theory from the free reactants over each saddle, with Eckart's tunnelling. That is in series with their meeting, as hard spheres 5 Å across, and with the products' parting, by detailed balance with such a meeting (or for a single product, with its falling apart at kT/h). They're forward rates, in the limit of high pressure, with any complex in a steady state. An error of 10 kJ/mol changes one eightfold at 300 °C. The shared entropies' error can be tenfold too, and isn't in the spread."}, "known_errors": ["Against measurements on small molecules, ωB97M-V missed three of our five marks. Its reaction enthalpies are off by 7 kJ/mol on average (8%) in 27 cases with no transition metal, which passed, and by 20 (24%) in 14 with one, which missed. Its 16 rates of abstraction are off threefold on average, which passed. Its 12 other rates are off twentyfold, and their changes between like cases by 106%, which missed. The worst are its only two of transition metals: Ti(NMe2)4 with NH3 is ten million times too slow, for no known reason, and Fe(CO)4 with H2, which changes spin, 20,000 times too fast. Its 20 activation energies are off by 7 kJ/mol (42%), which missed. In that order CCSD(T), which lacks that Ti case, is off by 6%, 16%, elevenfold, eightfold and 21%. Four more cases have no calculated rate. Nearly all the rates are of silanes and germanes, and none is of Mo, W, Ru, Rh or Ir, nor of an exchange between centres, a silylation, an addition to an oxo or a transfer of O.", "In 47 random cases with a rate, most of them small, a separate search from other random starts gave one over ten times higher in 1 (2%), by 300,000 times, and over ten times lower in 2.", "DFT refines only the potential's lowest saddle for a stage, unless that fails. "], "molecules": {"RuCp2": {"spin": "singlet", "reacting_bonds": ["Ru–C 2.17 Å, order 0.49; summed over that group's 5 donor atoms, 2.44"], "charges_e": ["Ru +0.30"], "dipole_D": 0.0, "symmetry_number": 10}, "SiH4": {"spin": "singlet", "reacting_bonds": ["H–Si 1.48 Å, order 0.96"], "dipole_D": 0.0, "symmetry_number": 12}, "Ru(SiH3)Cp": {"spin": "singlet", "other_spins_over_it_kJ_mol": {"triplet": {"ωB97M-V": 47.8, "PW6B95-D3(BJ)": 51.9, "PBE0-D3(BJ)": 44.7, "r²SCAN-D4": 46.3}}, "reacting_bonds": ["Ru–Si 2.40 Å, order 0.94"], "charges_e": ["Ru +0.32"], "dipole_D": 4.28, "symmetry_number": 1}, "CpH": {"spin": "singlet", "reacting_bonds": ["H–C 1.11 Å, order 0.92"], "dipole_D": 0.49, "symmetry_number": 2}}, "of_which_zero_point_kJ_mol": 0.8, "reaction_entropy_at_298_K_J_mol_K": 78.2, "paths": [{"whole_spin": "singlet", "tries": 80, "path": "The lowest found. A lower one may exist.", "stages": [{"saddle_between": "the reactants' complex and an intermediate that of the reacting bonds has only the old Ru–C and the new Ru–Si, by descents on the potential, whose saddle is like this one", "imaginary_mode_cm-1": "228i", "enthalpy_over_the_free_reactants_at_298_K_kJ_mol": {"ωB97M-V": 152.7, "PW6B95-D3(BJ)": 147.7, "PBE0-D3(BJ)": 144.1, "r²SCAN-D4": 140.5, "range": "12.2 kJ/mol, 8% of their mean size", "signs": "agree"}, "of_which_zero_point_kJ_mol": 4.1, "entropy_at_298_K_J_mol_K": -122.9, "parting": ["Ru–C 2.15 Å, order 0.45; summed over that group's 5 donor atoms, 1.67", "H–Si 1.52 Å, order 0.75"], "forming": ["Ru–Si 2.90 Å, order 0.25", "H–C 2.63 Å, order 0.00"], "other_bonds_between_the_two": ["Ru–H 1.98 Å, order 0.20"], "charge_on_the_first_reactants_atoms_e": 0.08, "structure_Å": "Ru 0.00 0.00 0.00; C -1.43 -0.16 -2.39; H -1.29 -0.83 -3.25; C -1.95 -0.57 -1.10; H -2.43 -1.52 -0.88; C -2.04 0.60 -0.29; H -2.59 0.71 0.65; C -1.29 1.62 -0.96; H -1.20 2.65 -0.62; C -1.03 1.15 -2.31; H -0.50 1.72 -3.07; C -0.17 0.02 2.10; H -1.07 0.30 2.65; C 0.90 0.90 1.72; H 0.94 1.97 1.90; C 1.90 0.12 1.07; H 2.83 0.50 0.65; C 1.45 -1.24 1.04; H 2.01 -2.09 0.64; C 0.18 -1.31 1.68; H -0.42 -2.21 1.82; Si 1.45 -1.33 -2.13; H 1.23 0.05 -1.54; H 2.84 -1.71 -1.75; H 1.39 -1.09 -3.59; H 0.57 -2.49 -1.83"}, {"saddle_between": "an intermediate that of the reacting bonds has only the old Ru–C and the new Ru–Si and the products' complex, by descents on the potential, whose saddle is like this one", "imaginary_mode_cm-1": "770i", "enthalpy_over_the_free_reactants_at_298_K_kJ_mol": {"ωB97M-V": 157.4, "PW6B95-D3(BJ)": 161.1, "PBE0-D3(BJ)": 141.5, "r²SCAN-D4": 137.0, "range": "24.1 kJ/mol, 16% of their mean size", "signs": "agree"}, "of_which_zero_point_kJ_mol": 1.6, "entropy_at_298_K_J_mol_K": -126.7, "parting": ["Ru–C 2.05 Å, order 0.59; summed over that group's 5 donor atoms, 1.67", "H–Si 2.35 Å, order 0.13"], "forming": ["Ru–Si 2.36 Å, order 0.83", "H–C 1.60 Å, order 0.36"], "other_bonds_between_the_two": ["Ru–H 1.64 Å, order 0.51"], "charge_on_the_first_reactants_atoms_e": 0.21, "structure_Å": "Ru 0.00 0.00 0.00; C -1.77 0.16 -1.26; H -2.70 -0.36 -1.06; C -1.40 1.47 -0.78; H -2.02 2.11 -0.16; C -0.12 1.79 -1.32; H 0.43 2.71 -1.13; C 0.31 0.70 -2.13; H 1.26 0.63 -2.66; C -0.70 -0.31 -2.08; H -0.66 -1.27 -2.60; C 1.43 -0.47 2.67; H 1.32 -0.15 3.70; C 1.60 0.45 1.51; H 1.91 1.49 1.64; C 1.98 -0.36 0.39; H 2.64 -0.12 -0.44; C 1.43 -1.67 0.72; H 1.59 -2.55 0.09; C 1.37 -1.74 2.22; H 1.16 -2.64 2.79; Si -1.40 0.03 1.90; H -1.13 1.14 2.86; H -1.45 -1.21 2.74; H -0.16 -1.51 0.63; H -2.82 0.24 1.48"}], "lowest_complexes_found": [{"what": "the products' complex", "enthalpy_over_the_free_reactants_at_298_K_kJ_mol": {"ωB97M-V": 48.4, "PW6B95-D3(BJ)": 48.4, "PBE0-D3(BJ)": 32.9, "r²SCAN-D4": 35.0, "range": "15.5 kJ/mol, 38% of their mean size", "signs": "agree"}, "entropy_at_298_K_J_mol_K": -140.2, "parting": ["Ru–C 2.12 Å, order 0.55; summed over that group's 5 donor atoms, 2.38", "H–Si 2.45 Å, order 0.00"], "forming": ["Ru–Si 2.38 Å, order 0.78", "H–C 1.10 Å, order 0.94"], "charge_on_the_first_reactants_atoms_e": 0.15}, {"what": "an intermediate that of the reacting bonds has only the old Ru–C and the new Ru–Si", "enthalpy_over_the_free_reactants_at_298_K_kJ_mol": {"ωB97M-V": 111.9, "PW6B95-D3(BJ)": 115.9, "PBE0-D3(BJ)": 100.0, "r²SCAN-D4": 84.8, "range": "31.1 kJ/mol, 30% of their mean size", "signs": "agree"}, "entropy_at_298_K_J_mol_K": -118.8, "parting": ["Ru–C 2.13 Å, order 0.49; summed over that group's 5 donor atoms, 1.78", "H–Si 2.15 Å, order 0.17"], "forming": ["Ru–Si 2.34 Å, order 0.88", "H–C 2.46 Å, order 0.00"], "other_bonds_between_the_two": ["Ru–H 1.58 Å, order 0.74"], "charge_on_the_first_reactants_atoms_e": 0.22}]}], "rates": {"°C": [100, 200, 300, 400], "log10_rate_constant_cm3_per_molecule_and_s": {"ωB97M-V": [-51.5, -41.7, -35.3, -30.9], "PW6B95-D3(BJ)": [-51.9, -42.0, -35.6, -31.1], "PBE0-D3(BJ)": [-50.6, -41.0, -34.7, -30.4], "r²SCAN-D4": [-50.8, -41.2, -34.9, -30.5], "range": [1.3, 1.0, 0.9, 0.7]}, "ωB97M-V_log10_chance_per_collision": [-42.1, -32.4, -26.1, -21.6], "ωB97M-V_limited_at_300_°C_by": "the products' parting, so this is only a ceiling, and the need to line up can make the real rate far lower", "ωB97M-V_tunnelling_factor_at_the_highest_saddle": [1.0, 1.0, 1.0, 1.0]}, "run_times": ["search over shapes, conformers and spins, with the learned potential OrbMol-v2, 4 runs (5 to 21 atoms): 13 to 160 s each on 4 vCPUs (AMD EPYC, Intel Xeon).", "ωB97X-D3(BJ) relaxations and vibrations, and single points in four functionals, in PySCF, 2 runs (15 to 21 atoms): 1,878 to 2,035 s each on 8 vCPUs (AMD EPYC).", "ωB97X-D3(BJ) relaxations and vibrations, and single points in four functionals, in PySCF, 2 runs (5 to 11 atoms): 24 to 154 s each on 4 vCPUs (AMD EPYC).", "search for a reaction's path, with the learned potential OrbMol-v2 (26 atoms): 1,163 s on 16 vCPUs (AMD EPYC).", "ωB97X-D3(BJ) saddle search and vibrations, and single points in four functionals, in PySCF, 2 runs (26 atoms): 3,175 to 3,363 s each on 8 vCPUs (AMD EPYC, Intel Xeon).", "ωB97X-D3(BJ) relaxation of a complex, its vibrations, and single points in four functionals, in PySCF, 2 runs (26 atoms): 2,614 to 3,814 s each on 8 vCPUs (AMD EPYC).", "ωB97X-D3(BJ) relaxations and vibrations, and single points in four functionals, in PySCF (15 atoms): 463 s on 16 vCPUs (Intel Xeon)."]}